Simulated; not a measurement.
{"material": "Pnnm PtGe₂(110) on C2/m BaBiO₃(111)", "family": "metals on semiconductors and insulators", "design": {"substrate": "BaBiO3", "film": "PtGe2", "fit": 1}, "method": "One abrupt interface between two stoichiometric slabs in vacuum, at 0 K, with the film strained to the substrate. Indices are on the axes of each space group's standard setting. Each crystal was relaxed beforehand in r²SCAN+rVV10 in VASP. The learned potential PET-MAD ranked its faces and endings, and with D3 chose the arrangement, and but for magnetic metals and some other magnets set the film's thinning and inner displacements and each slab's far face, which DFT holds as they are. r²SCAN+rVV10 in our DFT code (PAW, 480 eV, dipole correction) relaxed up to 6 Å on each side of the interface, and the same atoms of each slab alone, for up to three pairs of endings. The values are those of the pair with the highest work of separation less the cost of its two cuts, which is the potential's less what the bare slabs gain in DFT. Band edges are those of the unstrained bulk crystals in HSE06, plus any spin–orbit shift from r²SCAN in VASP, lined up by the atoms' potentials in each slab's middle, and followed to the interface along any field there.", "check_against_measurements": {"summary": "The barriers were compared with published measurements on 249 pairs, whatever face was measured and with a pair's two barriers related by its measured gap, and were 0.45 eV off for electrons and 0.53 for holes (root mean square), with the largest misses on wide gaps. Their differences between two substrates under one metal beat predicting none, though for electrons only narrowly without the gaps of over 5 eV, but those between two metals on one substrate didn't: they were 0.44 eV off against 0.38, though 70% of those measured at 0.2 eV or more had the right sign. The works were compared with those of 62 pairs, mostly from liquid drops on ceramics or glass and then raised by 28% (the median by which the solid metals' calculated surface energies exceed their liquids' measured surface tensions), and were 0.76 J/m² too high on average, most of all on nitrides, SiC and diamond, and their differences were worse than predicting none (1.04 against 0.54 J/m²). The dipole is unchecked. Where two metals' barriers were calculated to differ by 0.65 eV or more, the measured difference was typically a third of that, so a ranking of metals is the calculation's, and may not hold in real contacts. The 25 electron barriers that were calculated at 0.6 eV or less, with 1.5 eV or more for holes, were 0.5 eV too low on average. About a fifth of the library was added after this comparison: most of its magnets, ordered alloys and semimetals, every crystal of over 24 atoms, and those with Pr, Nd or a noble gas. Eleven electron barriers with those metals, seven of them Cr's, were then 0.77 eV off, or 0.43 without Cr on BN, which was 2.2 eV too low. Three more were stopped unfinished.", "properties": {"electron barrier": {"bar": "missed, with an error in a change of substrate of 0.63 eV, against a bar of 0.40 and 1.31 for predicting no change", "least_change_taken_as_resolved": "0.65 eV"}, "hole barrier": {"bar": "missed, with an error in a change of substrate of 0.80 eV, against a bar of 0.40 and 1.71 for predicting no change", "least_change_taken_as_resolved": "0.8 eV"}}, "failed": {"a barrier's change between two metals on one substrate": "an error of 0.44 eV, against a bar of 0.40 and 0.38 for predicting no change", "work of separation": "an error in a change of 1.04 J/m², against a bar of 0.45 and 0.54 for predicting no change"}}, "known_limit": "Against measurements of liquid metals on crystals with a gap, this method's works of separation did worse than predicting no change. They are those of ideal, clean faces, and can be many times the measured ones, above all on diamond, SiC and nitrides. Our DFT code often warns that a k-mesh, which is shifted off Γ, lacks the crystal's symmetry. For 107 bulk crystals with that warning, the HSE06 gaps were within 0.1 eV of VASP's. Its effect on the slabs is untested.", "warnings": ["Spin–orbit coupling may close or invert BaBiO₃'s gap, which these edges don't allow for, so they may be out by a few tenths of an eV.", "Nothing tests how far the two crystals would react in time, or whether this interface could be grown. Other faces, endings or oxygen contents can give very different values."], "caution": "Some of these results are doubtful; see the notes after them.", "substrate": {"formula": "BaBiO3", "space_group": "C2/m", "lattice_lengths_A": [10.615, 6.133, 6.196], "face": "(111)", "cells_in_the_ending": 1, "outer_planes_before_relaxing": "O, O at 0.5 Å, Ba₂Bi₂O at 1.8 Å, O at 2.1 Å (the cut goes through a plane of O₂, and leaves it partly filled, with O)", "on_the_relaxed_bare_face": "each element's outermost atom lies at a depth of 0.0 Å for O, 1.2 Å for Ba and 1.2 Å for Bi", "hse06_gap_eV": 0.59, "r2scan_rvv10_gap_without_spin_orbit_coupling_eV": 0.24, "spin_orbit_coupling_included": true, "bare_ionisation_energy_eV": 5.19, "bare_electron_affinity_eV": 4.61}, "film": {"formula": "PtGe2", "space_group": "Pnnm", "lattice_lengths_A": [5.759, 6.216, 2.939], "face": "(110)", "cells_in_the_ending": 1, "outer_planes_before_relaxing": "Ge, Ge at 1.1 Å, Pt₂ at 1.9 Å, Ge at 2.8 Å", "on_the_relaxed_bare_face": "each element's outermost atom lies at a depth of 0.0 Å for Ge and 1.3 Å for Pt", "note": "The lattice lengths are the unstrained crystal's, and the bare levels the strained film's.", "bare_work_function_eV": 4.57}, "fit": "2 cells of PtGe₂(110) on 1 of BaBiO₃(111), with [001] along [1-10], in 53.4 Å² and 116 atoms; the film is strained by +4.3% and +2.9% in the plane and −2.2% along its normal", "values": {"electron_barrier_eV": -0.45, "hole_barrier_eV": 1.04, "work_of_separation_J_per_m2": 1.71, "shortest_distance_across_A": 1.77, "interface_dipole_eV": 0.41}, "standard_errors": {"work_of_separation_J_per_m2": 0.04, "electron_barrier_eV": 0.5, "hole_barrier_eV": 0.5, "interface_dipole_eV": 0.49, "shortest_distance_across_A": 0.01}, "definitions": {"electron_barrier_eV": "The substrate's conduction edge less the Fermi level.", "hole_barrier_eV": "The Fermi level less the substrate's valence edge.", "work_of_separation_J_per_m2": "The energy to part the interface into two relaxed slabs, with the film still strained.", "shortest_distance_across_A": "The shortest distance between an atom of the substrate and one of the film.", "interface_dipole_eV": "How far joining raises the film's levels against the substrate's, from where a common vacuum level puts them.", "standard_errors": "Rough allowances for tied endings, a field in a slab, charge in r²SCAN's bands or a semimetal's gap on the k-mesh. They aren't statistical, and leave out the method's own error."}, "search": ["the learned potential PET-MAD, with D3's dispersion, relaxed 32 placings of 2 pairs of endings, and has a work of separation of 1.86 J/m² for this one", "BaBiO₃ ends, before relaxing and in one cell of its face, in O, O at 0.5 Å, Ba₂Bi₂O at 1.8 Å, O at 2.1 Å (the cut goes through a plane of O₂, and leaves it partly filled, with O)", "PtGe₂ ends, before relaxing and in one cell of its face, in Ge, Ge at 1.1 Å, Pt₂ at 1.9 Å, Ge at 2.8 Å"], "other_endings": ["in the same DFT with BaBiO₃ ending in O₂, Ba₂Bi₂O at 1.3 Å, O at 1.6 Å, O₂ at 2.7 Å, which ranks 0.02 J/m² behind: electron barrier 0.01 eV, hole barrier 0.58 eV, dipole +0.00 eV and work of separation 1.62 J/m², with a bare ionisation energy of 5.14 eV for BaBiO₃ and Ge–O nearest across (its joined cell's furthest atom, of Ge, moved 1.18 Å; less sure, for charge in r²SCAN's own bands)", "another pair of endings ties with the first, in this ranking or in the potential's alone, so its values could have come first"], "bonding": "shortest distance across 1.77 Å (Ge–O, the film's atom first); contacts within 1.17 times their covalent radii and 0.7 Å of both atoms' shortest: Ge–O 5.6 per nm² at 1.77–1.82 Å, Ge–Ba 3.7 per nm² at 3.41–3.86 Å, Pt–Ba 1.9 per nm² at 4.10 Å", "structure": {"cell_A": [[6.13, 0.0, 0.0], [0.037, 8.718, 0.0], [0.0, 0.0, 50.4]], "symbols": "O O O Ba Bi Bi Ba O O O O O O Ba Bi Bi Ba O O O O O O Ba Bi Bi Ba O O O O O O Ba Bi Bi Ba O O O O O O Ba Bi Bi Ba O O O O O O Ba Bi Bi Ba O O O O O O Ba Bi Bi Ba O O O O O O Ba Bi Bi Ba O O O Ge Ge Pt Pt Ge Ge Ge Ge Pt Pt Ge Ge Ge Ge Pt Pt Ge Ge Ge Ge Pt Pt Ge Ge Ge Ge Pt Pt Ge Ge Ge Ge Pt Pt Ge Ge", "substrate_atoms": 80, "positions_from_the_learned_potential_A": [[1.43, 4.09, 7.04], [4.74, 4.22, 7.23], [3.19, 2.05, 8.56], [6.05, 2.25, 8.15], [3.01, 4.15, 8.25], [3.04, 8.53, 8.32], [0.03, 6.04, 8.26], [2.83, 6.24, 8.64], [4.97, 8.45, 9.1], [1.22, 3.91, 9.76], [1.94, 8.62, 10.09], [4.28, 4.21, 10.13], [0.09, 6.27, 11.13], [2.95, 6.28, 11.34], [6.07, 8.51, 11.27], [6.02, 4.18, 11.37], [2.95, 2.06, 11.34], [5.82, 2.09, 11.54], [1.62, 4.17, 12.57], [4.23, 8.23, 12.71], [4.78, 4.51, 13.04], [1.26, 8.57, 13.18], [3.2, 1.94, 14.16], [6.01, 2.0, 14.39], [2.97, 4.2, 14.41], [2.99, 8.56, 14.41], [6.06, 6.41, 14.44], [2.75, 6.47, 14.67], [4.72, 8.56, 15.65], [1.16, 3.9, 15.79], [1.72, 0.18, 16.12], [4.33, 4.24, 16.26], [0.17, 6.33, 17.23], [2.99, 6.39, 17.47], [6.08, 8.59, 17.49], [6.06, 4.24, 17.49], [3.0, 2.08, 17.52], [5.82, 2.14, 17.75], [1.66, 4.23, 18.73], [4.27, 8.29, 18.87], [4.83, 4.57, 19.19], [1.31, 8.63, 19.33], [3.24, 2.0, 20.31], [6.06, 2.06, 20.54], [3.02, 4.27, 20.57], [3.04, 8.62, 20.57], [6.11, 6.47, 20.6], [2.79, 6.53, 20.83], [4.77, 8.62, 21.8], [1.21, 3.96, 21.95], [1.77, 0.24, 22.27], [4.37, 4.3, 22.41], [0.22, 6.39, 23.39], [3.03, 6.45, 23.62], [6.12, 8.66, 23.65], [6.1, 4.3, 23.65], [3.04, 2.15, 23.67], [5.86, 2.2, 23.9], [1.71, 4.29, 24.88], [4.31, 8.35, 25.02], [4.87, 4.63, 25.35], [1.35, 8.69, 25.49], [3.3, 2.07, 26.44], [6.12, 2.13, 26.68], [3.07, 4.3, 26.73], [3.07, 8.7, 26.69], [6.13, 6.6, 26.56], [2.88, 6.59, 26.96], [4.64, 0.03, 28.04], [1.37, 3.78, 28.4], [1.77, 0.33, 28.35], [4.46, 4.23, 28.74], [0.39, 6.47, 29.14], [3.1, 6.6, 29.7], [0.09, 8.55, 29.76], [0.06, 4.49, 29.86], [3.12, 1.97, 29.86], [5.94, 2.13, 30.47], [4.51, 8.23, 31.24], [1.69, 8.35, 31.29], [6.07, 1.18, 43.36], [1.49, 5.41, 42.63], [6.09, 7.38, 42.05], [1.47, 2.98, 42.05], [1.46, 0.49, 41.15], [6.07, 3.68, 40.21], [6.08, 6.18, 39.85], [1.46, 0.64, 38.66], [6.06, 2.55, 37.96], [1.48, 6.91, 37.96], [1.48, 4.46, 37.19], [6.08, 7.71, 36.11], [6.04, 1.49, 35.67], [1.34, 4.57, 34.69], [6.09, 6.61, 33.9], [1.59, 2.1, 33.84], [1.58, 8.36, 33.09], [6.05, 2.39, 32.21], [3.0, 1.18, 43.36], [4.56, 5.41, 42.63], [3.03, 7.38, 42.05], [4.54, 2.98, 42.05], [4.53, 0.49, 41.15], [3.01, 3.68, 40.21], [3.02, 6.18, 39.85], [4.53, 0.64, 38.66], [3.0, 2.55, 37.96], [4.55, 6.91, 37.96], [4.52, 4.46, 37.19], [3.02, 7.59, 36.07], [2.99, 1.38, 35.77], [4.67, 4.57, 34.69], [3.01, 6.35, 33.91], [4.37, 2.11, 33.82], [4.49, 8.34, 33.04], [2.98, 4.02, 32.6]], "relaxed_positions_A": [[1.43, 4.09, 7.04], [4.74, 4.22, 7.23], [3.19, 2.05, 8.56], [6.05, 2.25, 8.15], [3.01, 4.15, 8.25], [3.04, 8.53, 8.32], [0.03, 6.04, 8.26], [2.83, 6.24, 8.64], [4.97, 8.45, 9.1], [1.22, 3.91, 9.76], [1.94, 8.62, 10.09], [4.28, 4.21, 10.13], [0.09, 6.27, 11.13], [2.95, 6.28, 11.34], [6.07, 8.51, 11.27], [6.02, 4.18, 11.37], [2.95, 2.06, 11.34], [5.82, 2.09, 11.54], [1.62, 4.17, 12.57], [4.23, 8.23, 12.71], [4.78, 4.51, 13.04], [1.26, 8.57, 13.18], [3.2, 1.94, 14.16], [6.01, 2.0, 14.39], [2.97, 4.2, 14.41], [2.99, 8.56, 14.41], [6.06, 6.41, 14.44], [2.75, 6.47, 14.67], [4.72, 8.56, 15.65], [1.16, 3.9, 15.79], [1.72, 0.18, 16.12], [4.33, 4.24, 16.26], [0.17, 6.33, 17.23], [2.99, 6.39, 17.47], [6.08, 8.59, 17.49], [6.06, 4.24, 17.49], [3.0, 2.08, 17.52], [5.82, 2.14, 17.75], [1.66, 4.23, 18.73], [4.27, 8.29, 18.87], [4.83, 4.57, 19.19], [1.31, 8.63, 19.33], [3.24, 2.0, 20.31], [6.06, 2.06, 20.54], [3.02, 4.27, 20.57], [3.04, 8.62, 20.57], [6.11, 6.47, 20.6], [2.79, 6.53, 20.83], [4.77, 8.62, 21.8], [1.21, 3.96, 21.95], [1.77, 0.24, 22.27], [4.37, 4.3, 22.41], [0.22, 6.39, 23.39], [3.03, 6.45, 23.62], [6.12, 8.66, 23.65], [6.1, 4.3, 23.65], [3.04, 2.15, 23.67], [5.86, 2.2, 23.9], [1.71, 4.29, 24.88], [4.31, 8.35, 25.02], [4.87, 4.63, 25.35], [1.35, 8.69, 25.49], [3.31, 2.09, 26.4], [6.13, 2.12, 26.71], [3.09, 4.29, 26.76], [3.08, 8.7, 26.7], [6.14, 6.6, 26.59], [2.89, 6.59, 26.98], [4.67, 0.05, 28.03], [1.4, 3.77, 28.43], [1.76, 0.36, 28.34], [4.48, 4.18, 28.7], [0.36, 6.47, 29.16], [3.09, 6.59, 29.71], [0.09, 8.55, 29.77], [0.07, 4.47, 29.87], [3.12, 1.93, 29.91], [5.94, 2.12, 30.49], [4.5, 8.23, 31.2], [1.71, 8.36, 31.26], [6.06, 1.17, 43.37], [1.49, 5.41, 42.64], [6.09, 7.38, 42.06], [1.47, 2.98, 42.06], [1.46, 0.49, 41.16], [6.07, 3.67, 40.22], [6.08, 6.18, 39.86], [1.46, 0.64, 38.67], [6.06, 2.55, 37.97], [1.48, 6.91, 37.97], [1.47, 4.46, 37.18], [6.08, 7.69, 36.12], [6.03, 1.51, 35.65], [1.36, 4.6, 34.69], [6.08, 6.61, 33.88], [1.6, 2.12, 33.84], [1.58, 8.38, 33.07], [6.04, 2.36, 32.24], [3.0, 1.17, 43.37], [4.55, 5.41, 42.64], [3.02, 7.38, 42.06], [4.54, 2.98, 42.06], [4.52, 0.49, 41.16], [3.01, 3.67, 40.22], [3.02, 6.18, 39.86], [4.52, 0.64, 38.67], [3.0, 2.55, 37.97], [4.55, 6.91, 37.97], [4.53, 4.46, 37.18], [3.02, 7.58, 36.07], [2.98, 1.38, 35.79], [4.64, 4.6, 34.68], [3.01, 6.35, 33.89], [4.35, 2.13, 33.82], [4.49, 8.36, 33.02], [2.98, 4.02, 32.6]], "largest_force_eV_per_A": 0.025}, "notes_on_the_results": {"warnings": ["BaBiO₃'s bare levels, and so the dipole, are those of its partly filled plane, and may be far from a real surface's. So may the line-up, where the crystals hardly bond.", "The Fermi level has reached r²SCAN's own conduction band, whose carriers hold it back, so the barriers are less sure. The edges are read just behind the relaxed atoms.", "A negative barrier's size isn't reliable, since the edges were corrected after the charge had settled, and the k-mesh misses the band's extremum. It means that there is little or no barrier, and that the other is about the gap.", "The joined cell has rearranged, moving an atom of Ge in PtGe₂ by 1.2 Å, and another search could end elsewhere."]}, "run_times": ["structure search with the learned potential PET-MAD and D3 (116 atoms): 377 s on 16 vCPUs (AMD EPYC).", "r²SCAN+rVV10 potentials and edges of a bulk crystal in our DFT code (10 atoms): 6 s on 16 vCPUs (Intel Xeon).", "HSE06 band edges of a bulk crystal in our DFT code (10 atoms): 16 s on 16 vCPUs (AMD EPYC).", "r²SCAN+rVV10 relaxation of a slab in our DFT code, 5 runs (36 to 116 atoms): 99 to 691 s each on 16 vCPUs (AMD EPYC, Intel Xeon).", "r²SCAN+rVV10 single point of a slab in our DFT code, 5 runs (36 to 116 atoms): 46 to 548 s each on 16 vCPUs (AMD EPYC, Intel Xeon)."]}